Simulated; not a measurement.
{"subject": "Diffusion of S in place of Si, with one Si vacancy, along the (131) twin boundary of TiSi2 (C54)", "series": ["Vacancies, alone or with a guest, diffusing along the (131) twin boundary of TiSi2 (C54), in which the moving element changes", "Diffusion of S in place of Si, with one Si vacancy, along grain boundaries of TiSi2 (C54), in which the boundary changes"], "method": "Plane-wave PAW r²SCAN, at a cutoff of 360 eV, with no spin–orbit coupling, zero-point energy, tunnelling or entropy. The periodic cell has 144 sites and one defect, 8.3 Å from its images. Its size is fixed, as are the atoms at its second boundary, 13.7 Å away. The perfect crystal's cell has 96 sites, and meshes that are about as dense. A learned potential proposed the defect's forms and the hops between them, some of several atoms at once, within about 4.5 Å of the boundary. An optimiser of ours then relaxed on r²SCAN's forces the forms that might be lowest, and the forms and saddles of the lowest routes, aiming at 0.03 eV/Å, on 5 k-points and with a Gaussian smearing of 0.25 eV. Those runs had no spin. It passed by those of the host's hops that the potential, corrected by the case's DFT results, put about 0.3 eV or more under their route's top. Hops in which atoms pass from site to site in a ring round the cell, or that take an antisite about half its width from the rest of the defect, were left out. Each relaxed hop was traced from end to end, in steps that move no atom by more than about 1 Å, so a short one may have no points but its ends and its top. No frequencies were calculated. Each energy is a single point on 27 k-points, with a search for lower electronic states, extrapolated from a smearing of 0.15 eV. There the program solves a few k-points and interpolates to the rest, and the search's trials take a coarser mesh. The other methods are such single points on r²SCAN's deciding structures, on 27 k-points, scaled to their own volume of TiSi2: PBEsol (330 eV, lengths × 0.996) and RPBE (330 eV, lengths × 1.0114). Lengths, charges and moments are r²SCAN's. A route is a chain of hops that carries S on without end, at least partly along the named direction, and its migration barrier is its highest point over that defect's lowest form. A guest and its vacancy or extra atom travel together, within about half the cell's width, so routes on which they part are left out. Of the host's atoms only Si was sent from site to site, so forms and routes with antisites weren't sought, though any that turned up count. They could raise or lower the barrier. Each migration barrier counts from the lowest state in its own cell, so where the boundary binds the mover it can have a higher one than the crystal and still carry more.", "known_errors": "In random cases without a gap, a second search, twice as hard and on another potential, changed the easiest direction's value by 0.03 eV on average (2% of the mean value), and by over 0.1 eV in 4 of 32, and the other direction's by 0.02 eV on average (1% of the mean value), and by over 0.1 eV in 3 of 32. In tests, mostly of metals' grain boundaries, a new search in a cell of about twice the area changed the easiest direction's value by 0.15 eV on average (8% of the mean value), and by over 0.1 eV in 7 of 12, and the other direction's by 0.13 eV on average (6% of the mean value), and by over 0.1 eV in 3 of 11. One ordered boundary or interface at 0 K isn't a real one, which is more disordered and has many routes. ", "lab_check": "Too few measurements could be compared to pass or fail our migration barriers in conducting compounds. The mean error of r²SCAN was 1.56 eV for 3 loosely measured activation energies of guests in films of TiN (205% of their size, with all of ours too high). Such measurements disagree widely, and a film may have open gaps between its grains.", "clean_boundary": {"method": "r²SCAN", "crystal": "C54", "disorientation_deg": 66.71, "energy_J_m2": 0.543, "excess_volume_A": -0.03, "work_of_separation_J_m2": 3.09, "roomiest_hole_radius_A": 1.89, "roomiest_hole_radius_in_the_bulk_A": 1.74, "repeat_in_coincidence_cells": 1, "found_by": "A search of 1,175 trials on interatomic potentials, ranked by the learned PET-MAD, varied the grains' slide, the boundary's number of atoms and its repeat, at the crystal's composition. r²SCAN relaxed the lowest candidates, and this is the lowest of those that ended soundly, or the simplest that ties with it."}, "in_the_perfect_crystal": [{"defect": "S in place of Si, with one Si vacancy", "searched": {"PET-MAD": {"starts": 48, "forms": 20, "paths": 64}, "r²SCAN": {"forms": 6, "paths": 5, "further_tops_looked_at": 1}}, "forms": [{"form": "A", "S": {"neighbours_A": {"Ti": [2.46, 2.48, 2.57, 2.7, 2.75], "Si": [2.64, 2.71, 2.86, 2.94]}, "next_atom_beyond_those_A": 3.18, "Voronoi_volume_A3": 15.5, "from_the_nearest_Si_site_A": 0.05, "Bader_charge_e": -1.17}, "emptiest_Si_site_before_it_was_emptied": {"neighbours_A": {"Si": [2.52, 2.52, 2.67, 2.79, 2.79, 3.19, 3.19, 3.19, 3.19], "Ti": [2.55, 2.55, 2.74, 2.74, 2.78]}, "next_atom_beyond_those_A": 4.18, "Voronoi_volume_A3": 13.9}, "nearest_atom_to_that_site_now_A": 2.47, "S_to_that_A": 2.49, "over_the_lowest_form_eV": {"r²SCAN": 0.0}}, {"form": "B", "S": {"neighbours_A": {"Ti": [2.43, 2.5, 2.6, 2.65, 2.85], "Si": [2.55, 2.74, 2.83, 2.99]}, "next_atom_beyond_those_A": 3.14, "Voronoi_volume_A3": 15.2, "from_the_nearest_Si_site_A": 0.17, "Bader_charge_e": -1.19}, "emptiest_Si_site_before_it_was_emptied": {"neighbours_A": {"Si": [2.52, 2.52, 2.67, 2.79, 2.79, 3.19, 3.19, 3.19, 3.19], "Ti": [2.55, 2.55, 2.74, 2.74, 2.78]}, "next_atom_beyond_those_A": 4.18, "Voronoi_volume_A3": 13.9}, "nearest_atom_to_that_site_now_A": 2.5, "S_to_that_A": 2.62, "over_the_lowest_form_eV": {"r²SCAN": 0.19}}, {"form": "C", "S": {"neighbours_A": {"Ti": [2.51, 2.51, 2.6, 2.6, 2.85], "Si": [2.58, 2.58, 2.97, 2.97]}, "next_atom_beyond_those_A": 3.21, "Voronoi_volume_A3": 15.7, "from_the_nearest_Si_site_A": 0.16, "Bader_charge_e": -1.16}, "emptiest_Si_site_before_it_was_emptied": {"neighbours_A": {"Si": [2.52, 2.52, 2.67, 2.79, 2.79, 3.19, 3.19, 3.19, 3.19], "Ti": [2.55, 2.55, 2.74, 2.74, 2.78]}, "next_atom_beyond_those_A": 4.18, "Voronoi_volume_A3": 13.9}, "nearest_atom_to_that_site_now_A": 2.52, "S_to_that_A": 2.52, "over_the_lowest_form_eV": {"r²SCAN": 0.5}}, {"form": "D", "S": {"neighbours_A": {"Ti": [2.47, 2.48, 2.63, 2.67, 2.74], "Si": [2.62, 2.64, 2.76, 2.92, 2.93]}, "next_atom_beyond_those_A": 3.21, "Voronoi_volume_A3": 14.2, "from_the_nearest_Si_site_A": 0.04, "Bader_charge_e": -1.15}, "emptiest_Si_site_before_it_was_emptied": {"neighbours_A": {"Si": [2.52, 2.52, 2.67, 2.79, 2.79, 3.19, 3.19, 3.19, 3.19], "Ti": [2.55, 2.55, 2.74, 2.74, 2.78]}, "next_atom_beyond_those_A": 4.18, "Voronoi_volume_A3": 13.9}, "nearest_atom_to_that_site_now_A": 2.52, "S_to_that_A": 4.72, "over_the_lowest_form_eV": {"r²SCAN": 0.61}}], "main_hops": [{"hop": 1, "between_forms": ["B", "B"], "atoms_that_move_A": [["S", 2.46]], "S_at_the_top": {"neighbours_A": {"Si": [2.39, 2.58], "Ti": [2.44, 2.45, 2.47, 2.64]}, "next_atom_beyond_those_A": 3.27, "Voronoi_volume_A3": 16.6, "Bader_charge_e": -1.28}, "top_over_its_two_ends_eV": {"r²SCAN": [0.43, 0.43]}, "top_over_the_lowest_form_eV": {"r²SCAN": 0.62}}, {"hop": 2, "between_forms": ["one that isn't listed", "D"], "atoms_that_move_A": [["Si", 2.58]], "Si_at_the_top": {"neighbours_A": {"Si": [2.29, 2.44], "Ti": [2.51, 2.51, 2.6, 2.7]}, "next_atom_beyond_those_A": 3.21, "Voronoi_volume_A3": 16.7, "Bader_charge_e": -0.71}, "top_over_the_lowest_form_eV": {"r²SCAN": 0.89}}, {"hop": 3, "between_forms": ["C", "D"], "atoms_that_move_A": [["Si", 2.57]], "Si_at_the_top": {"neighbours_A": {"Si": [2.3, 2.37], "Ti": [2.5, 2.52, 2.54, 2.76]}, "next_atom_beyond_those_A": 3.09, "Voronoi_volume_A3": 16.8, "Bader_charge_e": -0.74}, "top_over_its_two_ends_eV": {"r²SCAN": [0.39, 0.29]}, "top_over_the_lowest_form_eV": {"r²SCAN": 0.89}}], "lowest_route_in_any_direction": {"hops_in_a_repeat": 18, "repeat_A": 4.78, "highest_hop": 3, "migration_barrier_eV": {"r²SCAN": 0.89, "PBEsol": 0.99, "RPBE": 0.89}}}], "at_the_boundary": [{"defect": "S in place of Si, with one Si vacancy", "searched": {"PET-MAD": {"starts": 292, "forms": 265, "paths": 465}, "r²SCAN": {"forms": 27, "paths": 16, "further_tops_looked_at": 14}}, "forms": [{"form": "A", "S": {"height_A": 1.02, "neighbours_A": {"Ti": [2.38, 2.45, 2.52, 2.53, 2.72], "Si": [2.59, 2.74]}, "next_atom_beyond_those_A": 3.12, "Voronoi_volume_A3": 15.4, "from_the_nearest_Si_site_A": 0.2, "Bader_charge_e": -1.27}, "emptiest_Si_site_before_it_was_emptied": {"height_A": 0.4, "neighbours_A": {"Si": [2.51, 2.68, 2.72, 2.98, 3.13], "Ti": [2.52, 2.59, 2.6, 2.62, 2.71, 2.74]}, "next_atom_beyond_those_A": 3.17, "Voronoi_volume_A3": 14.1}, "nearest_atom_to_that_site_now_A": 2.36, "S_to_that_A": 2.36, "over_the_lowest_form_eV": {"r²SCAN": 0.0}}, {"form": "B", "S": {"height_A": 0.29, "neighbours_A": {"Ti": [2.44, 2.48, 2.49, 2.52, 2.62, 2.73], "Si": [2.72, 2.79, 2.94, 2.96]}, "next_atom_beyond_those_A": 3.21, "Voronoi_volume_A3": 14.0, "from_the_nearest_Si_site_A": 0.16, "Bader_charge_e": -1.3}, "emptiest_Si_site_before_it_was_emptied": {"height_A": 1.54, "neighbours_A": {"Si": [2.42, 2.61, 2.92, 2.94, 2.96], "Ti": [2.49, 2.51, 2.57, 2.62, 2.69]}, "next_atom_beyond_those_A": 3.13, "Voronoi_volume_A3": 14.0}, "nearest_atom_to_that_site_now_A": 2.09, "S_to_that_A": 3.33, "over_the_lowest_form_eV": {"r²SCAN": 0.4}}, {"form": "C", "S": {"height_A": 1.35, "neighbours_A": {"Ti": [2.37, 2.46, 2.47, 2.51, 2.76], "Si": [2.4, 2.77, 2.94]}, "next_atom_beyond_those_A": 3.11, "Voronoi_volume_A3": 14.1, "from_the_nearest_Si_site_A": 0.28, "Bader_charge_e": -1.33}, "emptiest_Si_site_before_it_was_emptied": {"height_A": 0.4, "neighbours_A": {"Si": [2.51, 2.68, 2.72, 2.98, 3.13], "Ti": [2.52, 2.59, 2.6, 2.62, 2.71, 2.74]}, "next_atom_beyond_those_A": 3.17, "Voronoi_volume_A3": 14.1}, "nearest_atom_to_that_site_now_A": 2.42, "S_to_that_A": 3.26, "over_the_lowest_form_eV": {"r²SCAN": 0.67}}, {"form": "D", "S": {"height_A": 1.09, "neighbours_A": {"Ti": [2.46, 2.5, 2.53, 2.55, 2.64], "Si": [2.55, 2.63, 2.77]}, "next_atom_beyond_those_A": 3.13, "Voronoi_volume_A3": 14.6, "from_the_nearest_Si_site_A": 0.06, "Bader_charge_e": -1.28}, "emptiest_Si_site_before_it_was_emptied": {"height_A": 0.92, "neighbours_A": {"Si": [2.45, 2.53, 2.54, 2.76, 2.92], "Ti": [2.51, 2.55, 2.65, 2.81]}, "next_atom_beyond_those_A": 3.17, "Voronoi_volume_A3": 14.2}, "nearest_atom_to_that_site_now_A": 2.32, "S_to_that_A": 2.95, "over_the_lowest_form_eV": {"r²SCAN": 0.95}}, {"form": "E", "S": {"height_A": 1.08, "neighbours_A": {"Ti": [2.41, 2.42, 2.56, 2.64], "Si": [2.54, 2.63, 2.69, 2.82]}, "next_atom_beyond_those_A": 3.12, "Voronoi_volume_A3": 15.0, "from_the_nearest_Si_site_A": 0.22, "Bader_charge_e": -1.17}, "emptiest_Si_site_before_it_was_emptied": {"height_A": 1.12, "neighbours_A": {"Si": [2.46, 2.51, 2.55, 2.92, 3.08], "Ti": [2.56, 2.56, 2.6, 2.63, 2.71]}, "next_atom_beyond_those_A": 3.15, "Voronoi_volume_A3": 13.8}, "nearest_atom_to_that_site_now_A": 2.19, "S_to_that_A": 2.74, "over_the_lowest_form_eV": {"r²SCAN": 1.52}}, {"form": "F", "S": {"height_A": 1.01, "neighbours_A": {"Ti": [2.43, 2.45, 2.59, 2.64], "Si": [2.56, 2.65, 2.73, 2.81, 3.02]}, "next_atom_beyond_those_A": 3.14, "Voronoi_volume_A3": 14.5, "from_the_nearest_Si_site_A": 0.13, "Bader_charge_e": -1.13}, "emptiest_Si_site_before_it_was_emptied": {"height_A": 1.88, "neighbours_A": {"Si": [2.42, 2.5, 2.68, 2.76, 2.77, 3.02], "Ti": [2.5, 2.54, 2.7, 2.75, 2.81]}, "next_atom_beyond_those_A": 3.23, "Voronoi_volume_A3": 13.6}, "nearest_atom_to_that_site_now_A": 1.73, "S_to_that_A": 4.68, "over_the_lowest_form_eV": {"r²SCAN": 1.61}}, {"form": "G", "S": {"height_A": 1.03, "neighbours_A": {"Ti": [2.43, 2.47, 2.58, 2.64], "Si": [2.57, 2.72, 2.73, 2.8, 3.03]}, "next_atom_beyond_those_A": 3.15, "Voronoi_volume_A3": 14.5, "from_the_nearest_Si_site_A": 0.14, "Bader_charge_e": -1.13}, "emptiest_Si_site_before_it_was_emptied": {"height_A": 1.75, "neighbours_A": {"Si": [2.44, 2.5, 2.56, 2.76, 2.84], "Ti": [2.55, 2.57, 2.66, 2.7, 2.9]}, "next_atom_beyond_those_A": 3.24, "Voronoi_volume_A3": 13.8}, "nearest_atom_to_that_site_now_A": 2.3, "S_to_that_A": 3.72, "over_the_lowest_form_eV": {"r²SCAN": 2.03}}], "main_hops": [{"hop": 1, "between_forms": ["E", "D"], "atoms_that_move_A": [["S", 2.78]], "S_at_the_top": {"height_A": 1.25, "neighbours_A": {"Si": [2.28, 2.47, 2.81], "Ti": [2.36, 2.44, 2.5]}, "next_atom_beyond_those_A": 3.18, "Voronoi_volume_A3": 16.2, "Bader_charge_e": -1.29}, "top_over_its_two_ends_eV": {"r²SCAN": [0.45, 1.01]}, "top_over_the_lowest_form_eV": {"r²SCAN": 1.96}}, {"hop": 2, "between_forms": ["C", "B"], "atoms_that_move_A": [["S", 3.1]], "S_at_the_top": {"height_A": 0.48, "neighbours_A": {"Ti": [2.19, 2.2, 2.34], "Si": [2.24]}, "next_atom_beyond_those_A": 3.18, "Voronoi_volume_A3": 17.0, "Bader_charge_e": -1.33}, "top_over_its_two_ends_eV": {"r²SCAN": [1.47, 1.73]}, "top_over_the_lowest_form_eV": {"r²SCAN": 2.13}}, {"hop": 3, "between_forms": ["one that isn't listed", "one that isn't listed"], "atoms_that_move_A": [["Si", 2.46]], "Si_at_the_top": {"height_A": 1.91, "neighbours_A": {"Si": [2.4, 2.49], "Ti": [2.49, 2.5]}, "next_atom_beyond_those_A": 2.92, "Voronoi_volume_A3": 17.9, "Bader_charge_e": -0.42}, "top_over_the_lowest_form_eV": {"r²SCAN": 2.24}}, {"hop": 4, "between_forms": ["F", "G"], "atoms_that_move_A": [["Si", 2.5]], "Si_at_the_top": {"height_A": 2.01, "neighbours_A": {"Si": [2.32, 2.41], "Ti": [2.49, 2.53, 2.55, 2.78]}, "next_atom_beyond_those_A": 3.08, "Voronoi_volume_A3": 16.4, "Bader_charge_e": -0.68}, "top_over_its_two_ends_eV": {"r²SCAN": [0.69, 0.27]}, "top_over_the_lowest_form_eV": {"r²SCAN": 2.3}}], "lowest_route_along_[10-1]": {"hops_in_a_repeat": 10, "repeat_A": {"[10-1]": 4.88, "normal to [10-1]": 0.0}, "highest_hop": 2, "migration_barrier_eV": {"r²SCAN": 2.13, "PBEsol": 2.14, "RPBE": 1.92}}, "lowest_route_along_the_normal_to_[10-1]": {"hops_in_a_repeat": 24, "repeat_A": {"[10-1]": 3.51, "normal to [10-1]": 7.48}, "highest_hop": 4, "migration_barrier_eV": {"r²SCAN": 2.3, "PBEsol": 2.14, "RPBE": 2.07}}}], "result": {"in the perfect crystal": {"migration_barrier_eV": {"r²SCAN": 0.89, "PBEsol": 0.99, "RPBE": 0.89}}, "along [10-1]": {"migration_barrier_eV": {"r²SCAN": 2.13, "PBEsol": 2.14, "RPBE": 1.92}}, "along the normal to [10-1]": {"migration_barrier_eV": {"r²SCAN": 2.3, "PBEsol": 2.14, "RPBE": 2.07}}, "segregation_energy_eV_negative_if_bound": {"r²SCAN": -1.51, "PBEsol": -1.38, "RPBE": -1.33}, "easiest_top_over_the_lowest_state_in_the_perfect_crystal_eV": {"r²SCAN": 0.63, "PBEsol": 0.75, "RPBE": 0.59}, "easiest_direction_less_the_perfect_crystal_eV": {"r²SCAN": 1.24, "PBEsol": 1.15, "RPBE": 1.04}, "agreement": "The methods agree on the sign. In r²SCAN, PBEsol and RPBE the migration barrier is higher along the boundary. They span 0.20 eV, or 16% of the largest.", "with_the_segregation_energy_counted": {"about": "That difference plus the segregation energy is the change in the activation energy of the flux that this defect carries, while it's dilute and in equilibrium with the perfect crystal. A strongly bound one soon fills its sites, and then gains less. Another defect may carry more.", "easiest_direction_less_the_perfect_crystal_eV": {"r²SCAN": -0.27, "PBEsol": -0.24, "RPBE": -0.29}, "agreement": "The methods agree on the sign. In r²SCAN, PBEsol and RPBE that flux has a lower activation energy along the boundary. They span 0.05 eV, or 17% of the largest."}, "log10_rates": {"about": "The common logarithm of (kT/h) exp(−E/kT), per second, with that migration barrier as E. The prefactor is assumed, and entropies and correlation are left out, so it may be off by a few powers of ten. It's for a defect that is already there.", "at_100_C": {"easiest direction": {"r²SCAN": -15.9, "PBEsol": -16.0, "RPBE": -13.0, "spread": 3.0}, "perfect crystal": {"r²SCAN": 0.9, "PBEsol": -0.5, "RPBE": 0.9, "spread": 1.4}}, "at_400_C": {"easiest direction": {"r²SCAN": -2.8, "PBEsol": -2.9, "RPBE": -1.2, "spread": 1.7}, "perfect crystal": {"r²SCAN": 6.5, "PBEsol": 5.7, "RPBE": 6.5, "spread": 0.8}}}}, "structures": {"of": "S in place of Si, with one Si vacancy, at the boundary, relaxed in r²SCAN", "cell_A": [[6.2638, 7.4844, 0.0], [-3.5063, 7.4844, 0.0], [0.0, 0.0, 27.4326]], "boundary_at_z_A": 13.72, "symbols": "Ti Ti Ti Ti Ti Ti Ti Ti Si Si Si Si Si Si Si Si Si Si Si Si Si Si Si Si Ti Ti Ti Ti Ti Ti Ti Ti Ti Ti Ti Ti Ti Ti Ti Ti Ti Ti Ti Ti Ti Ti Ti Ti Ti Ti Ti Ti Ti Ti Ti Ti Ti Ti Ti Ti Ti Ti Ti Ti Si Si Si Si Si Si Si Si Si Si Si Si Si Si Si Si Si Si Si Si Si Si Si Si Si Si Si Si Si Si Si Si Si Si Si Si Si Si Si Si Si Si Si Si Si Si Si Si Si Si Si Si Si Si Si Si Si Si Si Si Si Si Si Si Si Si Si Si Si Si Si Si Si Si Si Si Si Si S", "lowest_form_A": [[1.4, 2.96, 0.41], [2.74, 5.87, 0.96], [4.99, 6.91, 25.63], [3.79, 4.06, 26.09], [2.78, 10.45, 0.41], [4.12, 13.36, 0.96], [6.37, 14.4, 25.63], [5.17, 11.55, 26.09], [5.22, 5.35, 0.4], [2.6, 0.58, 0.45], [0.2, 0.77, 0.92], [3.83, 3.39, 1.12], [1.33, 4.38, 25.55], [2.51, 1.89, 25.68], [2.54, 6.44, 25.9], [4.92, 1.69, 26.01], [6.6, 12.84, 0.4], [3.98, 8.06, 0.45], [1.58, 8.26, 0.92], [5.21, 10.88, 1.12], [2.71, 11.86, 25.55], [3.89, 9.37, 25.68], [3.92, 13.92, 25.9], [6.3, 9.17, 26.01], [5.12, 6.97, 2.63], [5.02, 2.37, 3.24], [2.58, 3.5, 5.0], [3.84, 6.37, 5.55], [0.03, 0.01, 7.28], [1.29, 2.88, 7.86], [3.72, 4.01, 9.56], [5.0, 6.86, 10.14], [1.18, 0.54, 11.95], [2.46, 3.47, 12.4], [4.84, 4.57, 14.16], [3.58, 1.74, 14.69], [1.17, 0.52, 16.35], [1.3, 5.13, 16.88], [3.69, 4.0, 18.67], [2.43, 1.11, 19.25], [6.23, 7.47, 20.97], [4.97, 4.61, 21.53], [2.51, 3.47, 23.24], [1.24, 0.61, 23.86], [6.5, 14.45, 2.62], [6.4, 9.85, 3.24], [3.96, 10.99, 5.0], [5.22, 13.85, 5.56], [1.4, 7.49, 7.28], [2.66, 10.36, 7.85], [5.12, 11.47, 9.59], [6.37, 14.36, 10.18], [2.56, 8.06, 11.95], [3.82, 10.9, 12.38], [6.35, 12.03, 14.16], [4.94, 9.19, 14.59], [2.54, 8.02, 16.34], [2.67, 12.65, 16.9], [5.09, 11.46, 18.67], [3.81, 8.61, 19.24], [7.61, 14.96, 20.97], [6.35, 12.09, 21.53], [3.89, 10.95, 23.24], [2.62, 8.09, 23.86], [2.57, 1.94, 2.67], [1.44, 4.49, 2.73], [3.87, 4.82, 3.24], [2.67, 7.36, 3.3], [1.4, 5.98, 4.97], [3.75, 1.02, 5.02], [1.3, 1.36, 5.52], [5.02, 3.88, 5.58], [3.73, 2.48, 7.23], [2.56, 5.02, 7.31], [5.0, 5.36, 7.81], [2.46, 0.4, 7.89], [2.56, 6.49, 9.53], [4.87, 1.52, 9.58], [2.42, 1.86, 10.09], [1.29, 4.39, 10.15], [4.89, 3.09, 11.89], [3.72, 5.62, 11.96], [3.6, 1.06, 12.23], [1.31, 5.8, 12.25], [3.7, 6.97, 14.18], [6.12, 6.86, 14.48], [3.77, 5.65, 16.41], [4.88, 2.99, 16.5], [2.42, 2.62, 16.98], [3.62, 0.14, 17.02], [4.87, 1.52, 18.67], [2.5, 6.48, 18.72], [4.96, 6.14, 19.2], [1.26, 3.6, 19.28], [2.53, 5.0, 20.92], [3.69, 2.47, 21.0], [1.25, 2.12, 21.5], [3.79, 7.08, 21.57], [3.67, 0.98, 23.24], [1.36, 5.95, 23.27], [3.82, 5.59, 23.77], [4.95, 3.08, 23.83], [3.95, 9.43, 2.67], [2.82, 11.98, 2.74], [5.25, 12.31, 3.24], [4.05, 14.84, 3.31], [2.78, 13.46, 4.97], [5.13, 8.51, 5.02], [2.68, 8.84, 5.52], [6.4, 11.37, 5.59], [5.11, 9.96, 7.23], [3.94, 12.5, 7.31], [6.38, 12.84, 7.83], [3.84, 7.89, 7.88], [3.95, 13.96, 9.55], [6.26, 9.01, 9.61], [3.8, 9.34, 10.07], [2.67, 11.87, 10.13], [6.3, 10.51, 11.95], [5.11, 13.09, 12.02], [5.01, 8.44, 12.17], [2.68, 13.25, 12.27], [2.46, 9.64, 14.18], [5.1, 14.49, 14.18], [7.48, 14.34, 14.51], [3.85, 11.63, 14.81], [5.13, 13.06, 16.34], [6.26, 10.44, 16.4], [3.82, 10.16, 16.89], [5.0, 7.68, 16.99], [6.26, 9.02, 18.64], [3.9, 13.95, 18.71], [6.34, 13.61, 19.2], [2.64, 11.1, 19.27], [3.9, 12.48, 20.92], [5.07, 9.95, 21.0], [2.63, 9.6, 21.5], [5.17, 14.56, 21.57], [5.05, 8.47, 23.24], [2.74, 13.44, 23.27], [5.19, 13.08, 23.77], [6.33, 10.56, 23.83], [2.46, 3.92, 14.74]], "top_of_the_easiest_route_A": [[1.4, 2.96, 0.41], [2.74, 5.87, 0.96], [4.99, 6.91, 25.63], [3.79, 4.06, 26.09], [2.78, 10.45, 0.41], [4.12, 13.36, 0.96], [6.37, 14.4, 25.63], [5.17, 11.55, 26.09], [5.22, 5.35, 0.4], [2.6, 0.58, 0.45], [0.2, 0.77, 0.92], [3.83, 3.39, 1.12], [1.33, 4.38, 25.55], [2.51, 1.89, 25.68], [2.54, 6.44, 25.9], [4.92, 1.69, 26.01], [6.6, 12.84, 0.4], [3.98, 8.06, 0.45], [1.58, 8.26, 0.92], [5.21, 10.88, 1.12], [2.71, 11.86, 25.55], [3.89, 9.37, 25.68], [3.92, 13.92, 25.9], [6.3, 9.17, 26.01], [5.12, 6.96, 2.62], [5.01, 2.37, 3.23], [2.57, 3.5, 4.98], [3.83, 6.37, 5.54], [0.0, -0.01, 7.22], [1.28, 2.89, 7.81], [3.71, 4.0, 9.55], [4.99, 6.86, 10.13], [1.07, 0.44, 11.6], [2.42, 3.47, 12.41], [4.9, 4.54, 14.16], [3.71, 1.7, 14.83], [1.18, 0.52, 16.42], [1.3, 5.16, 16.98], [3.71, 4.0, 18.74], [2.45, 1.13, 19.27], [6.24, 7.48, 21.0], [4.98, 4.61, 21.55], [2.52, 3.47, 23.26], [1.24, 0.61, 23.87], [6.5, 14.45, 2.62], [6.39, 9.85, 3.23], [3.94, 10.98, 4.96], [5.21, 13.85, 5.52], [1.39, 7.5, 7.27], [2.64, 10.34, 7.85], [5.1, 11.49, 9.53], [6.33, 14.35, 10.09], [2.58, 8.05, 11.94], [3.84, 10.91, 12.38], [6.28, 12.04, 14.12], [4.99, 9.18, 14.62], [2.57, 8.03, 16.38], [2.68, 12.66, 16.96], [5.11, 11.48, 18.7], [3.83, 8.62, 19.26], [7.62, 14.96, 21.01], [6.36, 12.09, 21.56], [3.9, 10.95, 23.26], [2.62, 8.09, 23.87], [2.57, 1.94, 2.66], [1.44, 4.5, 2.73], [3.87, 4.82, 3.23], [2.67, 7.36, 3.29], [1.39, 5.98, 4.96], [3.74, 1.02, 5.0], [1.3, 1.36, 5.5], [5.01, 3.88, 5.57], [3.72, 2.49, 7.22], [2.55, 5.03, 7.29], [4.99, 5.35, 7.81], [2.44, 0.41, 7.84], [2.54, 6.51, 9.52], [4.86, 1.54, 9.7], [2.43, 1.85, 10.02], [1.27, 4.4, 10.12], [4.89, 2.98, 11.89], [3.72, 5.6, 11.98], [1.27, 5.87, 12.25], [3.73, 6.97, 14.19], [6.12, 6.78, 14.61], [2.44, 4.11, 14.88], [3.73, 5.55, 16.37], [4.92, 3.06, 16.53], [2.46, 2.67, 16.96], [3.64, 0.14, 17.06], [4.89, 1.52, 18.71], [2.54, 6.48, 18.75], [4.99, 6.15, 19.23], [1.27, 3.6, 19.3], [2.54, 5.01, 20.95], [3.71, 2.46, 21.03], [1.26, 2.12, 21.52], [3.8, 7.08, 21.59], [3.68, 0.99, 23.26], [1.37, 5.96, 23.29], [3.82, 5.59, 23.78], [4.96, 3.08, 23.84], [3.94, 9.42, 2.66], [2.81, 11.98, 2.72], [5.25, 12.31, 3.22], [4.04, 14.84, 3.29], [2.76, 13.45, 4.94], [5.12, 8.51, 4.99], [2.67, 8.84, 5.51], [6.38, 11.37, 5.55], [5.09, 9.97, 7.19], [3.92, 12.48, 7.26], [6.37, 12.84, 7.78], [3.83, 7.89, 7.86], [3.92, 13.9, 9.4], [6.22, 9.03, 9.49], [3.8, 9.36, 10.06], [2.65, 11.84, 10.16], [6.27, 10.54, 11.84], [5.09, 13.07, 11.92], [5.01, 8.44, 12.18], [2.68, 13.24, 12.29], [2.51, 9.6, 14.15], [5.09, 14.32, 14.37], [7.54, 14.28, 14.57], [3.85, 11.62, 14.84], [5.13, 13.0, 16.48], [6.32, 10.48, 16.35], [3.87, 10.16, 16.93], [5.0, 7.64, 17.02], [6.27, 9.01, 18.67], [3.92, 13.96, 18.77], [6.37, 13.62, 19.26], [2.66, 11.1, 19.29], [3.92, 12.49, 20.95], [5.08, 9.95, 21.02], [2.64, 9.61, 21.52], [5.18, 14.57, 21.59], [5.06, 8.47, 23.25], [2.75, 13.44, 23.28], [5.2, 13.08, 23.78], [6.34, 10.56, 23.84], [2.24, 1.29, 13.24]]}, "run_times": ["search for forms and paths on the learned potential PET-MAD (143 atoms): 1,985 s on 16 vCPUs (AMD EPYC).", "r²SCAN relaxations of forms, paths and saddles in the DFT code, 60 runs (95 to 143 atoms): 95 to 2,573 s each on 8 vCPUs (AMD EPYC, Intel Xeon).", "search for forms and paths on the learned potential PET-MAD, 9 runs (95 to 143 atoms): 2 to 384 s each on 8 vCPUs (AMD EPYC).", "r²SCAN single point, with a search for lower electronic states, in the DFT code, 11 runs (143 atoms): 28 to 37 s each on one H100.", "PBEsol stresses of the perfect crystal, for its lattice, in the DFT code (6 atoms): 76 s on 16 vCPUs (AMD EPYC).", "PBEsol single point, with a search for lower electronic states, in the DFT code, 2 runs (143 atoms): 20 to 21 s each on one H100.", "PBEsol single point, with a search for lower electronic states, in the DFT code (143 atoms): 178 s on 16 vCPUs (AMD EPYC).", "RPBE stresses of the perfect crystal, for its lattice, in the DFT code (6 atoms): 59 s on 16 vCPUs (AMD EPYC).", "RPBE single point, with a search for lower electronic states, in the DFT code, 3 runs (143 atoms): 20 to 22 s each on one H100.", "r²SCAN single point, with a search for lower electronic states, in the DFT code (144 atoms): 28 s on one H200.", "PBEsol single point, with a search for lower electronic states, in the DFT code (144 atoms): 19 s on one H200.", "RPBE single point, with a search for lower electronic states, in the DFT code (144 atoms): 22 s on one H200.", "r²SCAN single point, with a search for lower electronic states, in the DFT code, 8 runs (95 to 96 atoms): 278 to 854 s each on 8 vCPUs (AMD EPYC, AMD EPYC 9755, Intel Xeon).", "PBEsol single point, with a search for lower electronic states, in the DFT code, 4 runs (95 to 96 atoms): 115 to 450 s each on 8 vCPUs (AMD EPYC, Intel Xeon).", "RPBE single point, with a search for lower electronic states, in the DFT code, 4 runs (95 to 96 atoms): 99 to 253 s each on 8 vCPUs (AMD EPYC, Intel Xeon)."]}